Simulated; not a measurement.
{"property": "nucleation of a metal on a surface: a small cluster, flat against heaped", "metal": "Nb", "atoms": 5, "substrate": "bare β-Mo₂N(001)", "series": ["Nb clusters on bare β-Mo₂N(001), by the number of atoms", "Clusters of 5 atoms on bare β-Mo₂N(001), by the metal", "Clusters of 5 Nb atoms, by the substrate"], "slab": "The slab was cut from the bulk crystal, with 4 atomic layers. The lowest 2 are held at the bulk's places. Its cell has 96 atoms. In r²SCAN+rVV10 this slab is slightly lower with weak magnetic moments, which may be an artefact of the functional.", "method": "Plane-wave PAW DFT, with a dipole correction, a 3×3 k-mesh and 0.15 eV of Gaussian smearing, from which the energies are extrapolated to none. PBEsol (cutoff 510 eV) chose the structures. r²SCAN+rVV10 (510 eV) and RPBE (510 eV) relaxed those again wherever they give a value, with no wider search. All are on r²SCAN+rVV10's lattice. In the DFT code each final energy had a search for lower electronic states with collinear spins, which doesn't try every magnetic order. There is no spin–orbit, zero-point or thermal term, and no vibrations were calculated. The free atom is in each method's lowest state, which needn't be the real atom's.", "search": "The learned potentials PET-MAD-S v1.6.0 and PET-OMat-S v1.0.0 (with D3) and a third one relaxed 470 random, grown and altered starts, and any that split or came within 4.3 Å of its periodic image was dropped. PBEsol at 450 eV on a 2×2 k-mesh shifted off Γ began to relax 21 of their low structures, and went on with 6, of which 3 had the full settings. A potential also chose some of the relaxations' steps, but every structure here ends on DFT's own forces (at most 0.06 eV/Å, or 0.08 in the other relaxed methods).", "definitions": "A cluster is heaped if an atom sits on top of others, or stands over 1.2 Å above one and clearly further from the slab, so an upright one counts. Any other is called flat, and can be tilted, puckered or even three-dimensional. Either may be a saddle. One under which a bond of the slab has parted counts apart, as reacted. Reactions, alloying and defects weren't searched for. But for their difference, the energies are of the lower of flat and heaped, and a positive binding is a gain.", "known_errors": "This method missed our own marks against measurements. In r²SCAN+rVV10, dimers' binding on metals had a median error of 47% (0.09 eV; always guessing the measured median gives 34%), too strong in 6 of 14, with the right sign in 10 of 11 changes over 0.1 eV. Lone atoms' binding, nearly all on metals, had a median error of 26% (0.53 eV; always guessing the measured median gives 15%), too strong in 21 of 26, with the right sign in 48 of 62 changes over 0.1 eV. Whether the flat cluster of six is the lower gave the observed wetting in 50 of 59 pairs, and wrongly said 'wets' in 9 and 'does not wet' in 0, while guessing that metals alone are wetted gets 50. No nitride, silica or passivated face was among these. A search of twice the effort from another seed, on 25 random pairs of this sort, ended over 0.1 eV lower for 8 of 129 structures and as much higher for 1 (by at most 1.2 eV, or 11% of that one's binding against free atoms). It found 6 forms that the first hadn't, and missed 3. With a denser mesh (and a metal one layer thicker) or a wider sheet, the binding per atom of 12 clusters of four against free atoms moved by at most 0.09 eV (2%). Heaped less flat moved by at most 0.11 eV (10% of its mean size), but for one case whose new search missed the lowest heap, by 2.0 eV.", "doubts": ["Some of these results are doubtful; see the notes after them."], "energies_eV": {"heaped less flat, for the whole cluster (positive if flat is lower)": {"PBEsol": -0.12, "r²SCAN+rVV10": -0.18, "RPBE": -0.33}, "binding per atom, against lone adatoms": {"PBEsol": 0.73, "r²SCAN+rVV10": 0.84, "RPBE": 0.85}, "binding of the last atom, against a lone adatom": {"PBEsol": 0.8, "r²SCAN+rVV10": 0.88, "RPBE": 0.88}, "energy per atom over the bulk metal": {"PBEsol": 0.88, "r²SCAN+rVV10": 0.83, "RPBE": 0.94}, "binding per atom, against free atoms": {"PBEsol": 6.82, "r²SCAN+rVV10": 5.93, "RPBE": 5.45}, "binding against two clusters, of 3 and 2 atoms": {"PBEsol": 1.79, "r²SCAN+rVV10": 1.95, "RPBE": 1.87}}, "agreement_on_the_sign": {"heaped less flat, for the whole cluster (positive if flat is lower)": "all 3 methods agree", "binding per atom, against lone adatoms": "all 3 methods agree"}, "structures_in_PBEsol": {"surface_cell_ang": [[12.01, 0.0], [0.0, 12.01]], "flat": {"shape": "planar", "raised_atoms": 0, "distances_between_neighbours_ang": [2.52, 2.62, 2.75, 2.79, 2.79, 3.27], "each_atom's_nearest_in_the_slab_ang": ["Mo 2.56, Mo 2.70, Mo 2.81", "N 2.01", "Mo 2.56, Mo 2.58, Mo 2.68, Mo 2.73", "Mo 2.58, Mo 2.80, Mo 2.84", "N 2.00"], "heights_over_the_clean_slab's_highest_atom_but_H_ang": [1.54, 1.63, 1.27, 1.64, 1.66], "largest_move_of_a_slab_atom_but_H_ang": 0.4, "bader_charge_e": 1.43, "atoms'_Hirshfeld_moments_muB": [0.0, 0.0, 0.0, 0.0, 0.0], "moment_of_the_cell_muB": 0.0, "work_function_eV": 3.59, "binding_within_the_cluster_lifted_off_and_frozen_eV": 14.8, "binding_of_that_frozen_cluster_to_the_slab_eV": 19.19, "distance_to_its_periodic_image_ang": 6.5, "atoms_from_its_middle_ang": ["Nb -0.33 -1.45 -0.01", "Nb -0.69 1.15 0.08", "Nb -3.46 1.20 -0.28", "Nb 2.04 0.80 0.09", "Nb 2.44 -1.70 0.11"], "nearest_slab_atoms_ang": ["N 2.44 -1.91 -1.88", "N -0.54 1.30 -1.92", "Mo 0.88 -0.29 -1.94", "Mo -2.13 2.73 -1.84", "Mo -2.19 -0.51 -1.73", "Mo -5.07 2.69 -1.82", "Mo -5.11 -0.32 -1.83", "Mo 3.89 -0.22 -1.74", "Mo 0.77 -3.33 -1.79", "Mo 1.07 2.71 -1.77", "Mo 3.94 -3.35 -1.92", "Mo -2.07 -3.34 -1.85", "Mo 3.87 2.66 -1.84", "Mo -3.62 1.17 -3.56", "N -3.65 4.28 -1.60"]}, "heaped": {"shape": "three-dimensional", "raised_atoms": 1, "distances_between_neighbours_ang": [2.52, 2.52, 2.52, 2.53, 3.1, 3.1, 3.1, 3.1], "each_atom's_nearest_in_the_slab_ang": ["Mo 2.70, Mo 2.70, Mo 2.70, Mo 2.75", "N 2.02", "N 2.02", "Mo 2.70, Mo 2.70, Mo 2.70, Mo 2.75", "Mo 2.98"], "heights_over_the_clean_slab's_highest_atom_but_H_ang": [1.47, 1.65, 1.65, 1.47, 2.81], "largest_move_of_a_slab_atom_but_H_ang": 0.37, "bader_charge_e": 1.48, "atoms'_Hirshfeld_moments_muB": [0.0, 0.0, 0.0, 0.0, 0.0], "moment_of_the_cell_muB": 0.0, "work_function_eV": 3.69, "binding_within_the_cluster_lifted_off_and_frozen_eV": 16.62, "binding_of_that_frozen_cluster_to_the_slab_eV": 17.49, "distance_to_its_periodic_image_ang": 8.9, "atoms_from_its_middle_ang": ["Nb -1.51 -1.51 -0.34", "Nb -1.58 1.58 -0.16", "Nb 1.58 -1.58 -0.16", "Nb 1.51 1.51 -0.34", "Nb 0.00 0.00 1.00"], "nearest_slab_atoms_ang": ["N 1.52 -1.52 -2.18", "N -1.52 1.52 -2.18", "Mo 0.00 0.00 -1.98", "Mo -0.06 -3.05 -2.02", "Mo -3.05 -0.06 -2.02", "Mo 3.05 0.06 -2.02", "Mo 0.06 3.05 -2.02", "Mo -3.00 -3.00 -2.11", "Mo 3.00 3.00 -2.11", "Mo 3.02 -3.02 -2.16", "Mo -3.02 3.02 -2.16"]}}, "lone_adatom": {"binding_against_the_free_atom_eV": {"PBEsol": 6.09, "r²SCAN+rVV10": 5.09, "RPBE": 4.6}, "in_PBEsol": {"each_atom's_nearest_in_the_slab_ang": ["Mo 2.55, Mo 2.55, Mo 2.58, Mo 2.58"], "heights_over_the_clean_slab's_highest_atom_but_H_ang": [1.18], "largest_move_of_a_slab_atom_but_H_ang": 0.11, "bader_charge_e": 0.29, "atoms'_Hirshfeld_moments_muB": [0.0], "moment_of_the_cell_muB": 0.0, "work_function_eV": 3.72}}, "free_atom's_unpaired_electrons": {"PBEsol": 5.0, "r²SCAN+rVV10": 5.0, "RPBE": 5.0}, "bulk_metal_cohesive_energy_eV": {"PBEsol": 7.7, "r²SCAN+rVV10": 6.76, "RPBE": 6.39}, "clean_slab_in_PBEsol": {"work_function_eV": 3.91}, "other_runs": "Those of the lone adatom, the clean slab and the other references are in this pair's record of two atoms, and each smaller cluster's in its own.", "notes_on_the_results": {"doubts": ["With 2 and 3 Nb a reacted structure lies lower in PBEsol, so the intact ones that the energies use are only metastable.", "The program questioned the state or energy of the free atom in PBEsol (fractionally_occupied_shell).", "The clean slab is magnetic in r²SCAN+rVV10, which may be an artefact, and the energies there include whatever of that magnetism the metal quenches."]}, "run_times": ["relaxations with a learned potential, and not DFT, 5 runs (101 atoms): 1 to 21 s each on one shared H100.", "search for a cluster's structures on the learned potential PET-MAD-S v1.6.0 (101 atoms): 594 s on 8 vCPUs (AMD EPYC).", "search for a cluster's structures on the learned potential PET-OMat-S v1.0.0 (101 atoms): 556 s on 8 vCPUs (AMD EPYC).", "PBEsol points of a first look at a cluster, in the DFT code, 9 runs (101 atoms): 11 to 16 s each on one H100.", "PBEsol points of a first look at a cluster (first steps chosen on PET-OMat-S v1.0.0, corrected to them), in the DFT code, 5 runs (101 atoms): 16 to 20 s each on one H100.", "PBEsol points of a first look at a cluster (first steps chosen on PET-MAD-S v1.6.0, corrected to them), in the DFT code, 7 runs (101 atoms): 21 to 33 s each on one H100.", "PBEsol points that relax a cluster (first steps chosen on PET-OMat-S v1.0.0, corrected to them), in the DFT code, 3 runs (101 atoms): 18 to 25 s each on one H100.", "PBEsol points that relax a cluster, in the DFT code, 2 runs (101 atoms): 20 to 22 s each on one H100.", "PBEsol points that relax a cluster (first steps chosen on PET-MAD-S v1.6.0, corrected to them), in the DFT code (101 atoms): 22 s on one H100.", "PBEsol points that relax a cluster, with the search for lower states (first steps chosen on PET-OMat-S v1.0.0, corrected to them), in the DFT code, 3 runs (101 atoms): 45 to 67 s each on one H100.", "r²SCAN+rVV10 points that relax a cluster, with the search for lower states (first steps chosen on PET-OMat-S v1.0.0, corrected to them), in the DFT code, 2 runs (101 atoms): 87 to 133 s each on one H100.", "RPBE points that relax a cluster, with the search for lower states (first steps chosen on PET-OMat-S v1.0.0, corrected to them), in the DFT code, 2 runs (101 atoms): 68 to 122 s each on one H100.", "PBEsol single points of a cluster lifted off its slab, with the search for lower states, in the DFT code, 2 runs (5 atoms): 13 to 17 s each on one H100."]}